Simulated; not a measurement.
{"series": "Thermal ALD on Al₃Ti(110) from Ti(CH3)Cl3", "what_changes": "the co-reactant", "about": "These values are gathered from the members' own records, and the series may have further members that aren't given here. A pair of members is compared in the methods that have both. The methods disagree on it if two put it in opposite orders, each by more than any stated margin, and it's otherwise too close to tell if one is within that margin. Signs are counted likewise. A percentage is null where the mean size is within the margin. Agreement between methods doesn't show that they're right.", "quantities": [{"quantity": "the width of the film's window of self-limited growth up to 400 °C, in K (25 for each temperature in it)", "methods_and_checks": ["Our own mean-field simulations of thermal ALD on one face of the film, every 25 °C from 50 to 650 °C, with rate constants from plane-wave DFT: rev-vdW-DF2's structures and vibrations, and each functional's single points. Doses are 10 Pa of the precursor for 2 s and 100 Pa of each co-reactant for 10 s. optB88-vdW is close kin to rev-vdW-DF2, and RPBE has no dispersion, which can give a molecule a false barrier to landing. The model has only the film's own surface and buries free carbon only where a quantity says so, so it can miss the decomposition that ends a real window. It assumes that by-products never return, so that an uphill cycle can run, that a dose of Si or B limits itself, and that just one layer of a compound film can react in a cycle, and mixes freely. It also assumes that H and a co-reactant's own species don't crowd the precursor's, though in DFT's layers they do. Many windows rest on that, so a note gives rev-vdW-DF2's value with shared crowding where it differs. Each cycle has its own list of steps, whose choice can change a carbon-bearing precursor's growth hundreds of times, and decide whether there is any. A full layer can jam, since a step's products need their whole size in it, which can give a false lack of growth. Growth can be very sensitive to those sizes: making one residue 7% smaller cut one cycle's a hundredfold, and giving fragments that differ only in H their own sizes, in place of one, moved some onsets by over 200 K, in several functionals alike. Growth counts as the film's where it's near its composition, the precursor doesn't go on depositing with its residues, and no one foreign solid stays favoured, with over one atom a nm² of its foreign elements on the face, through all the doses (in unlimited growth, the precursor's) of the last cycle, or of most of the last ones where they swing. One usually is after some dose, so a real film may be impure. Growth doesn't count as self-limited where a longer dose of the precursor, or of a co-reactant with Al or Zn, was found to raise the deposit steeply, to several layers. All four functionals put every checked deposition from a halide, a carbonyl or RuO4 too far uphill, by about half of its enthalpy's mean size, so a lack of growth, or etching, may be false even where they agree. This model missed our pass mark against published processes (70% of each outcome right, and temperatures within 50 K, better than guessing their median and 75% in order). So did an earlier version, whose cases guided its changes. It ran at its own doses, on flat faces, and is fitted to no case, but wasn't built blind to any. Growth counted, self-limited or not, at any temperature that the paper tried, unless one foreign solid stayed favoured. The figures are rev-vdW-DF2's. Its new cases are too few for a pass. Of 6 processes that grew the metal, it grew it in 3, but all of those are just old cases with one more dose. In 6 that grew an oxide or a nitride, it grew no metal, but nothing else either. For 7 precursors, its temperatures of decomposition were a mean 219 K from the published ones (42% of the absolute temperature; +162 K with its sign), or 120 K (23%; +40 K) if their carbon can become graphite, against 85 K for guessing their median. Many of the published ones are only upper bounds, and one is disputed. On the old cases, which are no test of the changes, it grew the metal in 19 of the 24 that did (RPBE in 4, and rev-vdW-DF2 in 2 if every adsorbate crowds every other), and wrongly in 3 of the 11 that didn't. It was off by 78 K (16%; +58 K) in 18 lowest reported temperatures of growth, against 47 K for guessing, and by 267 K (50%; +255 K) in 8 of decomposition, or 126 K (24%; +37 K) with graphite, against 86 K. Temperatures outside 50 to 650 °C count as those ends, and without graphite 9 of the 15 precursors didn't decompose below 650 °C. Most of the processes that grew the metal burn the ligands of Ru, Rh or Ir, and none confirms the model's growth from a chloride, or of a silicide or an aluminide. The model also missed our pass mark on published processes for Co, Cu, Ni, Pt, W and four nitrides, with no silicide or aluminide among them. They were listed beforehand, but the model was then changed after runs on closely related cycles, and a few weren't calculated. In rev-vdW-DF2 it grew the metal in 13 of 15 that did (7 if every adsorbate crowds every other, and 4 in RPBE), though two of those were only a Cu precursor's own decomposition. The count stayed at 13 until more of nitrogen's steps were added, which made it 14, but that came after these results had been seen, so the gain is no test. It grew the metal in just 2 of 12 more that had been set aside as poorer tests. It grew a conducting nitride in 2 of 10 that did, and only from 450 °C. Of 28 that gave an oxide, another nitride or nothing, it wrongly grew the conductor in 11 (4 with that crowding), and nothing in 14. With O₂ or O₃ as the only co-reactant, all 12 processes of Co, Cu, Ni and W really gave oxides, but it gave the metal in 7. It was off by a mean 122 K (23% of the absolute temperature; +89 K with its sign) in 11 lowest reported temperatures of growth, most of all on the nitrides, against 79 K for guessing their median. In 11 temperatures of decomposition, many only bounds and none on Cu or Ni, it was off by 264 K (51%; +264 K), or 135 K (26%; +84 K) with graphite, against 66 K. Those figures count as 650 °C the 2 that didn't grow below that, and the 7 that didn't decompose (1 with graphite)."], "members": [{"member": "Al(C2H5)3", "note": "Any metal from the precursor by itself grows at this compound face's rates, though it would soon cover the face, so such growth may be false. The precursor's carbon has no sink in the model's main runs, so any that stays shuts the face, and limits the growth by assumption. A lack of deposition by the precursor alone, or a window's upper end, is therefore no sign that it's stable. In the other limit, if its carbon can also become graphite with no barrier, which may be too easy, the precursor alone first goes on depositing at 125 °C in rev-vdW-DF2. Only bare C atoms and chains become graphite, so any other fragments can jam the face, and delay that by over 100 K. TiCl3 leaves as fast as its vapour pressure in the model allows at 200 to 225 °C in r²SCAN+rVV10; 225 °C in optB88-vdW. That rate is an upper bound, and the pressure can be several powers of ten off, so any etching, onset or end of growth there is unsure. Near or below the simulated amounts of C*, DFT's layers rebuild the face or react, so their saturation is unsure, and a real face may go on reacting.", "rev-vdW-DF2": 0.0, "r²SCAN+rVV10": 0.0, "optB88-vdW": 0.0, "RPBE": 0.0}, {"member": "Al(CH3)2Cl and then H2", "note": "Any metal from the precursor by itself grows at this compound face's rates, though it would soon cover the face, so such growth may be false. The precursor's carbon has no sink in the model's main runs, so any that stays shuts the face, and limits the growth by assumption. A lack of deposition by the precursor alone, or a window's upper end, is therefore no sign that it's stable. In the other limit, if its carbon can also become graphite with no barrier, which may be too easy, the precursor alone first goes on depositing at 125 °C in rev-vdW-DF2. Only bare C atoms and chains become graphite, so any other fragments can jam the face, and delay that by over 100 K. TiCl3 leaves as fast as its vapour pressure in the model allows at 200 to 225 °C in r²SCAN+rVV10; 225 °C in optB88-vdW. That rate is an upper bound, and the pressure can be several powers of ten off, so any etching, onset or end of growth there is unsure. In rev-vdW-DF2 at 225 to 275 °C a dose converts or removes nearly all of the main solid in the one layer within reach, so with a deeper reach it might go on. Near or below the simulated amounts of C*, DFT's layers rebuild the face or react, so their saturation is unsure, and a real face may go on reacting.", "rev-vdW-DF2": 0.0, "r²SCAN+rVV10": 0.0, "optB88-vdW": 0.0, "RPBE": 0.0}, {"member": "Al(CH3)3", "note": "Any metal from the precursor by itself grows at this compound face's rates, though it would soon cover the face, so such growth may be false. The precursor's carbon has no sink in the model's main runs, so any that stays shuts the face, and limits the growth by assumption. A lack of deposition by the precursor alone, or a window's upper end, is therefore no sign that it's stable. In the other limit, if its carbon can also become graphite with no barrier, which may be too easy, the precursor alone first goes on depositing at 125 °C in rev-vdW-DF2. Only bare C atoms and chains become graphite, so any other fragments can jam the face, and delay that by over 100 K. TiCl3 leaves as fast as its vapour pressure in the model allows at 200 to 250 °C in r²SCAN+rVV10; 225 to 250 °C in optB88-vdW. That rate is an upper bound, and the pressure can be several powers of ten off, so any etching, onset or end of growth there is unsure. In rev-vdW-DF2 at 225 to 300 °C a dose converts or removes nearly all of the main solid in the one layer within reach, so with a deeper reach it might go on. Near or below the simulated amounts of C*, DFT's layers rebuild the face or react, so their saturation is unsure, and a real face may go on reacting.", "rev-vdW-DF2": 0.0, "r²SCAN+rVV10": 0.0, "optB88-vdW": 0.0, "RPBE": 0.0}, {"member": "Al(CH3)3 and then H2", "note": "Any metal from the precursor by itself grows at this compound face's rates, though it would soon cover the face, so such growth may be false. The precursor's carbon has no sink in the model's main runs, so any that stays shuts the face, and limits the growth by assumption. A lack of deposition by the precursor alone, or a window's upper end, is therefore no sign that it's stable. In the other limit, if its carbon can also become graphite with no barrier, which may be too easy, the precursor alone first goes on depositing at 125 °C in rev-vdW-DF2. Only bare C atoms and chains become graphite, so any other fragments can jam the face, and delay that by over 100 K. TiCl3 leaves as fast as its vapour pressure in the model allows at 200 to 225 °C in r²SCAN+rVV10; 225 °C in optB88-vdW. That rate is an upper bound, and the pressure can be several powers of ten off, so any etching, onset or end of growth there is unsure. In rev-vdW-DF2 at 225 to 300 °C a dose converts or removes nearly all of the main solid in the one layer within reach, so with a deeper reach it might go on. Near or below the simulated amounts of C*, DFT's layers rebuild the face or react, so their saturation is unsure, and a real face may go on reacting.", "rev-vdW-DF2": 0.0, "r²SCAN+rVV10": 0.0, "optB88-vdW": 0.0, "RPBE": 0.0}, {"member": "Al(CH3CH(CH2)CH3)3", "note": "Any metal from the precursor by itself grows at this compound face's rates, though it would soon cover the face, so such growth may be false. The precursor's carbon has no sink in the model's main runs, so any that stays shuts the face, and limits the growth by assumption. A lack of deposition by the precursor alone, or a window's upper end, is therefore no sign that it's stable. In the other limit, if its carbon can also become graphite with no barrier, which may be too easy, the precursor alone first goes on depositing at 125 °C in rev-vdW-DF2. Only bare C atoms and chains become graphite, so any other fragments can jam the face, and delay that by over 100 K. TiCl3 leaves as fast as its vapour pressure in the model allows at 200 to 225 °C in r²SCAN+rVV10; 225 °C in optB88-vdW. That rate is an upper bound, and the pressure can be several powers of ten off, so any etching, onset or end of growth there is unsure. At 75 and 125 to 250 °C in rev-vdW-DF2; 150 and 250 °C in r²SCAN+rVV10; 100 and 250 to 300 °C in optB88-vdW the cycles don't settle, but swing, and their mean is given. Such swings need the model's uniform layer, and may not be real. In rev-vdW-DF2 at 150 to 175, 275 to 325 and 400 °C a dose converts or removes nearly all of the main solid in the one layer within reach, so with a deeper reach it might go on. Near or below the simulated amounts of C*, DFT's layers rebuild the face or react, so their saturation is unsure, and a real face may go on reacting.", "rev-vdW-DF2": 0.0, "r²SCAN+rVV10": 0.0, "optB88-vdW": 0.0, "RPBE": 0.0}, {"member": "Al(N(CH3)2)3 and then H2", "note": "Any metal from the precursor by itself grows at this compound face's rates, though it would soon cover the face, so such growth may be false. The precursor's carbon has no sink in the model's main runs, so any that stays shuts the face, and limits the growth by assumption. A lack of deposition by the precursor alone, or a window's upper end, is therefore no sign that it's stable. In the other limit, if its carbon can also become graphite with no barrier, which may be too easy, the precursor alone first goes on depositing at 125 °C in rev-vdW-DF2. Only bare C atoms and chains become graphite, so any other fragments can jam the face, and delay that by over 100 K. TiCl3 leaves as fast as its vapour pressure in the model allows at 200 to 225 °C in r²SCAN+rVV10; 225 °C in optB88-vdW. That rate is an upper bound, and the pressure can be several powers of ten off, so any etching, onset or end of growth there is unsure. At 300 °C in optB88-vdW the cycles don't settle, but swing, and their mean is given. Such swings need the model's uniform layer, and may not be real. Near or below the simulated amounts of C* and N*, DFT's layers rebuild the face or react, so their saturation is unsure, and a real face may go on reacting.", "rev-vdW-DF2": 0.0, "r²SCAN+rVV10": 0.0, "optB88-vdW": 0.0, "RPBE": 0.0}, {"member": "AlCl3 and then H2", "note": "Any metal from the precursor by itself grows at this compound face's rates, though it would soon cover the face, so such growth may be false. The precursor's carbon has no sink in the model's main runs, so any that stays shuts the face, and limits the growth by assumption. A lack of deposition by the precursor alone, or a window's upper end, is therefore no sign that it's stable. In the other limit, if its carbon can also become graphite with no barrier, which may be too easy, the precursor alone first goes on depositing at 125 °C in rev-vdW-DF2. Only bare C atoms and chains become graphite, so any other fragments can jam the face, and delay that by over 100 K. No calculated solid limits how fast AlHCl2 can leave, so that volatility is assumed. TiCl3 leaves as fast as its vapour pressure in the model allows at 200 to 225 °C in r²SCAN+rVV10; 225 °C in optB88-vdW. That rate is an upper bound, and the pressure can be several powers of ten off, so any etching, onset or end of growth there is unsure. Up to 400 °C the film is etched as TiCl4 in only some functionals (325 to 400 °C in optB88-vdW; 325 to 400 °C in RPBE), so that may be their error. Near or below the simulated amounts of C*, DFT's layers rebuild the face or react, so their saturation is unsure, and a real face may go on reacting.", "rev-vdW-DF2": 0.0, "r²SCAN+rVV10": 0.0, "optB88-vdW": 0.0, "RPBE": 0.0}, {"member": "AlH(CH3)2", "note": "Any metal from the precursor by itself grows at this compound face's rates, though it would soon cover the face, so such growth may be false. The precursor's carbon has no sink in the model's main runs, so any that stays shuts the face, and limits the growth by assumption. A lack of deposition by the precursor alone, or a window's upper end, is therefore no sign that it's stable. In the other limit, if its carbon can also become graphite with no barrier, which may be too easy, the precursor alone first goes on depositing at 125 °C in rev-vdW-DF2. Only bare C atoms and chains become graphite, so any other fragments can jam the face, and delay that by over 100 K. TiCl3 leaves as fast as its vapour pressure in the model allows at 200 to 225 °C in r²SCAN+rVV10; 225 °C in optB88-vdW. That rate is an upper bound, and the pressure can be several powers of ten off, so any etching, onset or end of growth there is unsure. In rev-vdW-DF2 at 125 to 350 °C a dose converts or removes nearly all of the main solid in the one layer within reach, so with a deeper reach it might go on. Near or below the simulated amounts of C*, DFT's layers rebuild the face or react, so their saturation is unsure, and a real face may go on reacting.", "rev-vdW-DF2": 0.0, "r²SCAN+rVV10": 0.0, "optB88-vdW": 0.0, "RPBE": 0.0}, {"member": "AlH3(N(CH3)3)", "note": "Any metal from the precursor by itself grows at this compound face's rates, though it would soon cover the face, so such growth may be false. The precursor's carbon has no sink in the model's main runs, so any that stays shuts the face, and limits the growth by assumption. A lack of deposition by the precursor alone, or a window's upper end, is therefore no sign that it's stable. In the other limit, if its carbon can also become graphite with no barrier, which may be too easy, the precursor alone first goes on depositing at 125 °C in rev-vdW-DF2. Only bare C atoms and chains become graphite, so any other fragments can jam the face, and delay that by over 100 K. TiCl3 leaves as fast as its vapour pressure in the model allows at 200 to 225 °C in r²SCAN+rVV10; 225 °C in optB88-vdW. That rate is an upper bound, and the pressure can be several powers of ten off, so any etching, onset or end of growth there is unsure. In rev-vdW-DF2 at 175 to 300 °C a dose converts or removes nearly all of the main solid in the one layer within reach, so with a deeper reach it might go on. Near or below the simulated amounts of C* and N*, DFT's layers rebuild the face or react, so their saturation is unsure, and a real face may go on reacting.", "rev-vdW-DF2": 0.0, "r²SCAN+rVV10": 0.0, "optB88-vdW": 0.0, "RPBE": 0.0}, {"member": "AlI3 and then H2", "note": "Any metal from the precursor by itself grows at this compound face's rates, though it would soon cover the face, so such growth may be false. The precursor's carbon has no sink in the model's main runs, so any that stays shuts the face, and limits the growth by assumption. A lack of deposition by the precursor alone, or a window's upper end, is therefore no sign that it's stable. In the other limit, if its carbon can also become graphite with no barrier, which may be too easy, the precursor alone first goes on depositing at 125 °C in rev-vdW-DF2. Only bare C atoms and chains become graphite, so any other fragments can jam the face, and delay that by over 100 K. No calculated solid limits how fast AlHI2 can leave, so that volatility is assumed. TiCl3 leaves as fast as its vapour pressure in the model allows at 200 to 225 °C in r²SCAN+rVV10; 225 °C in optB88-vdW. That rate is an upper bound, and the pressure can be several powers of ten off, so any etching, onset or end of growth there is unsure. Up to 400 °C the film is etched as TiI4 (which is assumed to be as volatile as TiBr4) in only some functionals (275 to 400 °C in optB88-vdW; 325 to 400 °C in RPBE), so that may be their error. In rev-vdW-DF2 at 175 °C a dose converts or removes nearly all of the main solid in the one layer within reach, so with a deeper reach it might go on. Near or below the simulated amounts of C*, DFT's layers rebuild the face or react, so their saturation is unsure, and a real face may go on reacting.", "rev-vdW-DF2": 0.0, "r²SCAN+rVV10": 0.0, "optB88-vdW": 0.0, "RPBE": 0.0}], "agreement": {"margin": 25.0, "all methods but RPBE": {"on_each_member's_sign": {"agree": 0, "disagree": 0, "too_close_to_tell": 10}, "on_each_pair's_order": {"agree": 0, "disagree": 0, "too_close_to_tell": 45}}, "all methods": {"on_each_member's_sign": {"agree": 0, "disagree": 0, "too_close_to_tell": 10}, "on_each_pair's_order": {"agree": 0, "disagree": 0, "too_close_to_tell": 45}}, "r²SCAN+rVV10 against rev-vdW-DF2": {"on_each_member's_sign": {"agree": 0, "disagree": 0, "too_close_to_tell": 10}, "on_each_pair's_order": {"agree": 0, "disagree": 0, "too_close_to_tell": 45}, "mean_difference": 0.0, "mean_absolute_difference_as_percent_of_the_mean_size": null, "mean_absolute_difference_in_changes_between_members_as_percent_of_their_mean_size": null}, "optB88-vdW against rev-vdW-DF2": {"on_each_member's_sign": {"agree": 0, "disagree": 0, "too_close_to_tell": 10}, "on_each_pair's_order": {"agree": 0, "disagree": 0, "too_close_to_tell": 45}, "mean_difference": 0.0, "mean_absolute_difference_as_percent_of_the_mean_size": null, "mean_absolute_difference_in_changes_between_members_as_percent_of_their_mean_size": null}, "RPBE against rev-vdW-DF2": {"on_each_member's_sign": {"agree": 0, "disagree": 0, "too_close_to_tell": 10}, "on_each_pair's_order": {"agree": 0, "disagree": 0, "too_close_to_tell": 45}, "mean_difference": 0.0, "mean_absolute_difference_as_percent_of_the_mean_size": null, "mean_absolute_difference_in_changes_between_members_as_percent_of_their_mean_size": null}}}]}